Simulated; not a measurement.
{"formula": "RaCeO3", "space_group": "Imma", "property": "effective masses", "method": {"name": "r²SCAN without spin–orbit coupling or phonons, as the bare bands' conductivity masses, averaged over each edge's carriers at 300 K", "program": "The DFT code and BoltzTraP2 26.3.1"}, "notes": ["A carrier's mass is the harmonic mean over directions.", "The distance to the next band is the least at one k-point, among the states within 0.1 eV of the edge.", "A density-of-states mass gives the effective density of states at 300 K, and can lie under the conductivity mass where a band isn't parabolic.", "Spin–orbit coupling on its heavy atoms can change the masses markedly.", "Values are capped at 50 mₑ. A heavier mass is only rough, and the interpolation's noise can make it far too light.", "The remaining notes are on the crystal's structure and ground state.", "Nearly all the compounds of Ra from which the hull is built are copies of like elements' compounds, so a missing competing phase is likelier than usual.", "The gap in r²SCAN is typically 20 to 30% too narrow, by our tests.", "With spin–orbit coupling a gap in r²SCAN is usually too narrow, so it needn't be nearer the real one than the gap without."], "caution": "Some of these results are doubtful; see the notes after them.", "structure": {"cell": {"a": 6.295, "b": 8.888, "c": 6.346}, "sites": [["Ra", "4e", 0, 0.25, 0.4957], ["Ce", "4a", 0, 0, 0], ["O", "4e", 0, 0.25, 0.9398], ["O", "8g", 0.25, 0.0327, 0.25]], "relaxed_in": "r²SCAN", "starting_structure": "a guess, made by putting other elements into another crystal's structure, with its cell estimated from like compounds, by learned potentials and a fit to DFT's volumes"}, "values": {"electron_mass_mₑ": "over 50", "electron_masses_by_direction_mₑ": {"along a": "over 50", "along b": "over 50", "along c": "over 50"}, "electron_density_of_states_mass_mₑ": 41, "effective_density_of_conduction_states_at_300_K_per_cm3": 6.6e+21, "conduction_bottom_at": "Γ", "distance_to_the_next_conduction_band_eV": 0.0, "hole_mass_mₑ": 1.5, "hole_masses_by_direction_mₑ": {"along a": 1.2, "along c": 1.4, "along b": 2.0}, "hole_density_of_states_mass_mₑ": 1.9, "effective_density_of_valence_states_at_300_K_per_cm3": 6.5e+19, "valence_top_at": "Γ", "distance_to_the_next_valence_band_eV": 0.0}, "ground_state": {"method": "r²SCAN", "program": "dft", "energy_above_hull_meV_per_atom": 0, "magnetic_order": "none"}, "notes_on_the_results": {"notes": ["Electrons, whose edge lies at Γ: 120 mₑ along a, 140 along b and 200 along c, with a harmonic mean of 150. Their density-of-states mass, with all bands and valleys, is 41.3 mₑ. At the edge's own wavevector, the next band lies 0.05 eV higher. Among the states within 0.1 eV of the edge, that vertical distance falls to zero.", "The conduction band may be cerium's 4f, which r²SCAN misplaces."], "on_the_method": {"known_error": "We have no test on bands as narrow as its electrons', whose masses depend strongly on the functional, and whose real carriers often hop as small polarons."}}, "run_times": {"this_property": ["r²SCAN single point with band energies, 2 runs (10 atoms, 4×4×4 k-mesh): 12 s (bands at 58 k-points) and 13 s (bands at 73 k-points) on 4 vCPUs (AMD EPYC).", "r²SCAN single point with band energies, 4 runs (10 atoms, 4×4×4 k-mesh): from 10 s (bands at 256 k-points) to 12 s (bands at 275 k-points) on 16 vCPUs (AMD EPYC), summing to 42 s.", "BoltzTraP2, band interpolation and Boltzmann transport (10 atoms, 14 bands, 638 irreducible k-points): 26 s on 4 vCPUs (AMD EPYC).", "Together these used 15 vCPU-minutes."]}}